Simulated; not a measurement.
{"formula": "TaNbSe4", "space_group": "P-6m2", "property": "magnetic ground state among collinear orders", "method": {"name": "r²SCAN+rVV10", "program": "dft", "known_error": "On insulators without a U in our tests, it told rightly whether a magnet has a net moment or is an antiferromagnet in 124 of 135, missed measured ordered moments by 0.4 μB on average, and gave an order to 9 of 22 that really have none. Its competing phases and elements may have used one too. Put on one zero, their energies agreed within 0.13 meV per atom in nine of ten, but about one magnetic run in fifty ended in another state."}, "notes": ["The moments are spins alone, and a site's is that within a sphere whose radius is about 0.4 of its atom's shortest bond.", "The values with spin–orbit coupling rest on a further run, with no atom moved and the spins started along c. All the others leave it out."], "caution": "Some of these results are doubtful; see the notes after them.", "values": {"magnetic_order": "antiferromagnetic", "kind_of_order_is_decided_in_this_method": true, "net_moment_μB_per_formula_unit": 0.0, "site_moments_μB": {"Ta": [0.39, -0.39, 0.12, -0.12], "Nb": [0.51, -0.51, 0.16, -0.16]}, "with_spin_orbit": {"sizes_of_spin_moments_μB": {"Ta": 0.0, "Nb": {"from": 0.16, "to": 0.51}}}, "without_it_on_the_same_k_points": {"sizes_of_spin_moments_μB": {"Ta": {"from": 0.12, "to": 0.39}, "Nb": {"from": 0.16, "to": 0.51}}}, "list_of_orders": [{"order": "the ground state's order (spins opposed in 1/3 of the Nb–Nb pairs at 3.46 Å and half of the Nb–Ta pairs at 6.44 Å)", "energy_meV_per_magnetic_atom": -6.1}, {"order": "parallel spins (0.4 μB on Ta and 0.5 μB on Nb)", "energy_meV_per_magnetic_atom": 0}, {"order": "spins opposed in none of the Nb–Nb pairs at 3.46 Å and half of the Nb–Ta pairs at 6.44 Å (0.4 μB on Ta and 0.5 μB on Nb)", "energy_meV_per_magnetic_atom": 3.7}, {"order": "Nb opposed to Ta (spins opposed in none of the Nb–Nb pairs at 3.46 Å and all of the Nb–Ta pairs at 6.44 Å) (0.4 μB on Ta and 0.5 μB on Nb)", "energy_meV_per_magnetic_atom": 4.2}]}, "structure": {"cell": {"a": 3.461, "c": 12.892}, "sites": [["Ta", "1a", 0, 0, 0], ["Nb", "1b", 0, 0, 0.5], ["Se", "2h", "1/3", "2/3", 0.129], ["Se", "2i", "2/3", "1/3", 0.3704]], "relaxed_in": "r²SCAN+rVV10", "starting_structure": "a guess, made by putting other elements into another crystal's structure, and relaxing or resizing it with learned potentials"}, "ground_state": {"method": "r²SCAN+rVV10", "program": "dft", "energy_above_hull_meV_per_atom": 0}, "notes_on_the_results": {"notes": ["By their coarse meshes of k-points, the list's energies can be several meV off.", "Spins are parallel out to 3.46 Å, and opposed in all of the Nb–Nb pairs at 5.99 Å and in all of the Ta–Ta pairs at 5.99 Å. That leaves out the Nb atoms with smaller moments. The spins form (102) layers 2.7 Å apart, two up and two down.", "This is the lowest state found from ten collinear starts. The list's distances and energies, per magnetic atom, are from rougher runs with fewer k-points, on the structure relaxed from parallel spins. With the two compared states relaxed and with the full k-points, this state lies 8.0 meV per magnetic atom below parallel spins. The list leaves out further states, from +22 up. The atoms that count as magnetic here are half of the Ta and half of the Nb.", "In its magnetic order, a distortion shifts atoms by up to 0.01 Å, which is averaged out in the structure that is given.", "Calculated moments can open a gap as narrow as this crystal's in one that is really a metal, as r²SCAN's do in TaSe₂, though a real gap may also be wider."]}}